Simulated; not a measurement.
{"series": "Wet etching by peracetic acid with HF, as an oxidant, with 3 further water molecules: Si–H, with H or GeH₃ on the centre", "what_changes": "the number of GeH₃ groups on the centre", "about": "These values are gathered from the members' own records, and the series may have further members that aren't given here. A pair of members is compared in the methods that have both. The methods disagree on it if two put it in opposite orders, each by more than any stated margin, and it's otherwise too close to tell if one is within that margin. Signs are counted likewise. A percentage is null where the mean size is within the margin. Agreement between methods doesn't show that they're right.", "quantities": [{"quantity": "the free-energy barrier at 25 °C, in kJ/mol, as the largest rise from the separate reactants, their complex or an intermediate", "methods_and_checks": ["Each cluster is a free molecule, whose name gives the bond that breaks after a dash, or as atoms 1 and 2 of its SMILES, and one step's rate isn't a film's etch rate. The functionals' values are def2-TZVPD single points by PySCF 2.15.1, in SMD water unless another continuum is named, on B3LYP-D4's structures, which a learned potential proposed, and with B3LYP-D4's vibrations. Any CCSD(T) is Psi4 1.11's DLPNO, with MP2's correction to the basis limit and ωB97M-V's solvation. The separate reactants are the cluster alone, and the etchant with its waters, each at 1 mol/L but for water, which is pure. Every method's barrier is along the path whose top is the lowest found by ωB97M-V, though it may start from a minimum beside that path, and every method's highest free energy is on that same path, which needn't be the lowest by the other methods. These calculations missed their check against measurements. ωB97M-V's barriers are 13 kJ/mol (17%) off on average for molecules in water, and order 49 of 53 clearly different pairs rightly, but its differences are about as far off as the measured ones are large. Against films' etch rates it's 27 kJ/mol (30%) off for Si, Ge and their compounds, and 44 (54%) too low for metals' oxides. It orders only 24 of 35 clear pairs of films rightly, and wrongly makes nitride faster than silica in dilute HF, and Ge slower than Si in H₂O₂.", "In our oxidations by peroxides, ωB97M-V is on average 14 kJ/mol (about 12% of the barrier) above CCSD(T) at 100 highest saddles whose O–O is over 1.7 Å, by up to 49, but on average level with it at 292 shorter ones. So a barrier with a long O–O is probably too high, and its choice between two mechanisms with unlike O–O lengths is unreliable.", "The products' complex is the lowest oxidised form that was found, which may lie further steps beyond the last saddle.", "The etchant's parts start together, and the cost of bringing them together from a dilute bath is left out."], "members": [{"member": "SiH₃–H", "note": "Oxidation in one step. Its zero leaves out the coming together of C₂H₄O₃ and HF from a dilute bath, whose free energy is +7 kJ/mol by ωB97M-V at 1 mol/L, from three waters round each.", "ωB97M-V": 139.7, "PBE0-D3(BJ)": 116.0, "r²SCAN-D4": 84.9, "LC-ωPBE-D3(BJ)": 154.0, "CCSD(T)": 136.4, "ωB97M-V in C-PCM": 151.1}, {"member": "SiH₂(GeH₃)–H", "note": "Oxidation in several steps. Its zero leaves out the coming together of C₂H₄O₃ and HF from a dilute bath, whose free energy is +7 kJ/mol by ωB97M-V at 1 mol/L, from three waters round each.", "ωB97M-V": 139.6, "PBE0-D3(BJ)": 121.3, "LC-ωPBE-D3(BJ)": 158.2, "ωB97M-V in C-PCM": 146.8}, {"member": "SiH(GeH₃)₂–H", "note": "Oxidation in one step. Its zero leaves out the coming together of C₂H₄O₃ and HF from a dilute bath, whose free energy is +7 kJ/mol by ωB97M-V at 1 mol/L, from three waters round each.", "ωB97M-V": 142.2, "PBE0-D3(BJ)": 118.3, "r²SCAN-D4": 87.7, "LC-ωPBE-D3(BJ)": 158.1, "ωB97M-V in C-PCM": 145.1}, {"member": "Si(GeH₃)₃–H", "note": "Oxidation in one step. Its zero leaves out the coming together of C₂H₄O₃ and HF from a dilute bath, whose free energy is +7 kJ/mol by ωB97M-V at 1 mol/L, from three waters round each. Its record lists a doubt.", "ωB97M-V": 139.5, "PBE0-D3(BJ)": 116.8, "LC-ωPBE-D3(BJ)": 155.4, "ωB97M-V in C-PCM": 147.0}]}, {"quantity": "the path's highest free energy above the separate reactants at 25 °C, in kJ/mol", "methods_and_checks": ["Each cluster is a free molecule, whose name gives the bond that breaks after a dash, or as atoms 1 and 2 of its SMILES, and one step's rate isn't a film's etch rate. The functionals' values are def2-TZVPD single points by PySCF 2.15.1, in SMD water unless another continuum is named, on B3LYP-D4's structures, which a learned potential proposed, and with B3LYP-D4's vibrations. Any CCSD(T) is Psi4 1.11's DLPNO, with MP2's correction to the basis limit and ωB97M-V's solvation. The separate reactants are the cluster alone, and the etchant with its waters, each at 1 mol/L but for water, which is pure. Every method's barrier is along the path whose top is the lowest found by ωB97M-V, though it may start from a minimum beside that path, and every method's highest free energy is on that same path, which needn't be the lowest by the other methods. These calculations missed their check against measurements. ωB97M-V's barriers are 13 kJ/mol (17%) off on average for molecules in water, and order 49 of 53 clearly different pairs rightly, but its differences are about as far off as the measured ones are large. Against films' etch rates it's 27 kJ/mol (30%) off for Si, Ge and their compounds, and 44 (54%) too low for metals' oxides. It orders only 24 of 35 clear pairs of films rightly, and wrongly makes nitride faster than silica in dilute HF, and Ge slower than Si in H₂O₂.", "In our oxidations by peroxides, ωB97M-V is on average 14 kJ/mol (about 12% of the barrier) above CCSD(T) at 100 highest saddles whose O–O is over 1.7 Å, by up to 49, but on average level with it at 292 shorter ones. So a barrier with a long O–O is probably too high, and its choice between two mechanisms with unlike O–O lengths is unreliable.", "The products' complex is the lowest oxidised form that was found, which may lie further steps beyond the last saddle.", "The etchant's parts start together, and the cost of bringing them together from a dilute bath is left out."], "members": [{"member": "SiH₃–H", "ωB97M-V": 139.7, "PBE0-D3(BJ)": 116.0, "r²SCAN-D4": 84.9, "LC-ωPBE-D3(BJ)": 154.0, "CCSD(T)": 136.4, "ωB97M-V in C-PCM": 151.1}, {"member": "SiH₂(GeH₃)–H", "ωB97M-V": 139.6, "PBE0-D3(BJ)": 121.3, "LC-ωPBE-D3(BJ)": 158.2, "ωB97M-V in C-PCM": 146.8}, {"member": "SiH(GeH₃)₂–H", "ωB97M-V": 142.2, "PBE0-D3(BJ)": 118.3, "r²SCAN-D4": 87.7, "LC-ωPBE-D3(BJ)": 158.1, "ωB97M-V in C-PCM": 145.1}, {"member": "Si(GeH₃)₃–H", "ωB97M-V": 139.5, "PBE0-D3(BJ)": 116.8, "LC-ωPBE-D3(BJ)": 155.4, "ωB97M-V in C-PCM": 147.0}]}]}